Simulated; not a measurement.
{"material": "P-3m1 Ti₂O(0001) on P3₁21 Te(10-10)", "family": "metals on semiconductors and insulators", "design": {"substrate": "Te", "film": "Ti2O", "fit": 1}, "method": "One abrupt interface between two stoichiometric slabs in vacuum, at 0 K, with the film strained to the substrate. Indices are on the axes of each space group's standard setting. Each crystal was relaxed beforehand in r²SCAN+rVV10 in VASP. The learned potential PET-MAD ranked its faces and endings, and with D3 chose the arrangement, and but for magnetic metals and some other magnets set the film's thinning and inner displacements and each slab's far face, which DFT holds as they are. r²SCAN+rVV10 in our DFT code (PAW, 480 eV, dipole correction) relaxed up to 6 Å on each side of the interface, and the same atoms of each slab alone, for up to three pairs of endings. The values are those of the pair with the highest work of separation less the cost of its two cuts, which is the potential's less what the bare slabs gain in DFT. Band edges are those of the unstrained bulk crystals in HSE06, plus any spin–orbit shift from r²SCAN in VASP, lined up by the atoms' potentials in each slab's middle, and followed to the interface along any field there.", "check_against_measurements": {"summary": "The barriers were compared with published measurements on 249 pairs, whatever face was measured and with a pair's two barriers related by its measured gap, and were 0.45 eV off for electrons and 0.53 for holes (root mean square), with the largest misses on wide gaps. Their differences between two substrates under one metal beat predicting none, though for electrons only narrowly without the gaps of over 5 eV, but those between two metals on one substrate didn't: they were 0.44 eV off against 0.38, though 70% of those measured at 0.2 eV or more had the right sign. The works were compared with those of 62 pairs, mostly from liquid drops on ceramics or glass and then raised by 28% (the median by which the solid metals' calculated surface energies exceed their liquids' measured surface tensions), and were 0.76 J/m² too high on average, most of all on nitrides, SiC and diamond, and their differences were worse than predicting none (1.04 against 0.54 J/m²). The dipole is unchecked. Where two metals' barriers were calculated to differ by 0.65 eV or more, the measured difference was typically a third of that, so a ranking of metals is the calculation's, and may not hold in real contacts. The 25 electron barriers that were calculated at 0.6 eV or less, with 1.5 eV or more for holes, were 0.5 eV too low on average. About a fifth of the library was added after this comparison: most of its magnets, ordered alloys and semimetals, every crystal of over 24 atoms, and those with Pr, Nd or a noble gas. Eleven electron barriers with those metals, seven of them Cr's, were then 0.77 eV off, or 0.43 without Cr on BN, which was 2.2 eV too low. Three more were stopped unfinished.", "properties": {"electron barrier": {"bar": "missed, with an error in a change of substrate of 0.63 eV, against a bar of 0.40 and 1.31 for predicting no change", "least_change_taken_as_resolved": "0.65 eV"}, "hole barrier": {"bar": "missed, with an error in a change of substrate of 0.80 eV, against a bar of 0.40 and 1.71 for predicting no change", "least_change_taken_as_resolved": "0.8 eV"}}, "failed": {"a barrier's change between two metals on one substrate": "an error of 0.44 eV, against a bar of 0.40 and 0.38 for predicting no change", "work of separation": "an error in a change of 1.04 J/m², against a bar of 0.45 and 0.54 for predicting no change"}}, "known_limit": "Against measurements of liquid metals on crystals with a gap, this method's works of separation did worse than predicting no change. They are those of ideal, clean faces, and can be many times the measured ones, above all on diamond, SiC and nitrides.", "warnings": ["Nothing tests how far the two crystals would react in time, or whether this interface could be grown. Other faces, endings or oxygen contents can give very different values."], "caution": "Some of these results are doubtful; see the notes after them.", "substrate": {"formula": "Te", "space_group": "P3_121", "lattice_lengths_A": [4.467, 4.467, 5.95], "face": "(10-10)", "cells_in_the_ending": 1, "outer_planes_before_relaxing": "Te, Te at 1.0 Å, Te at 2.1 Å", "hse06_gap_eV": 0.41, "r2scan_rvv10_gap_without_spin_orbit_coupling_eV": 0.34, "spin_orbit_coupling_included": true, "bare_ionisation_energy_eV": 4.7, "bare_electron_affinity_eV": 4.29}, "film": {"formula": "Ti2O", "space_group": "P-3m1", "lattice_lengths_A": [2.948, 2.948, 4.814], "face": "(0001)", "cells_in_the_ending": 1, "outer_planes_before_relaxing": "Ti, Ti at 2.2 Å", "on_the_relaxed_bare_face": "each element's outermost atom lies at a depth of 0.0 Å for Ti and 3.5 Å for O", "note": "The lattice lengths are the unstrained crystal's, and the bare levels the strained film's.", "bare_work_function_eV": 4.79}, "fit": "11 cells of Ti₂O(0001) on 3 of Te(10-10), with [14-50] along [1-21-3], in 79.7 Å² and 153 atoms; the film is strained by +1.0% and −4.6% in the plane and +1.5% along its normal", "values": {"electron_barrier_eV": 0.35, "hole_barrier_eV": 0.06, "work_of_separation_J_per_m2": 3.2, "shortest_distance_across_A": 2.56, "interface_dipole_eV": 0.15}, "standard_errors": {}, "definitions": {"electron_barrier_eV": "The substrate's conduction edge less the Fermi level.", "hole_barrier_eV": "The Fermi level less the substrate's valence edge.", "work_of_separation_J_per_m2": "The energy to part the interface into two relaxed slabs, with the film still strained.", "shortest_distance_across_A": "The shortest distance between an atom of the substrate and one of the film.", "interface_dipole_eV": "How far joining raises the film's levels against the substrate's, from where a common vacuum level puts them."}, "search": ["the learned potential PET-MAD, with D3's dispersion, relaxed 32 placings of 2 pairs of endings, and has a work of separation of 3.41 J/m² for this one", "Te ends, before relaxing and in one cell of its face, in Te, Te at 1.0 Å, Te at 2.1 Å", "Ti₂O ends, before relaxing and in one cell of its face, in Ti, Ti at 2.2 Å"], "other_endings": [], "bonding": "shortest distance across 2.56 Å (Ti–Te, the film's atom first); contacts within 1.17 times their covalent radii and 0.7 Å of both atoms' shortest: Ti–Te 27.6 per nm² at 2.56–3.23 Å", "structure": {"cell_A": [[4.467, 5.95, 0.0], [-8.933, 5.95, 0.0], [0.0, 0.0, 50.4]], "symbols": "Te Te Te Te Te Te Te Te Te Te Te Te Te Te Te Te Te Te Te Te Te Te Te Te Te Te Te Te Te Te Te Te Te Te Te Te Te Te Te Te Te Te Te Te Te Te Te Te Te Te Te Te Te Te O Ti Ti O Ti Ti O Ti Ti O Ti Ti O Ti Ti O Ti Ti O Ti Ti O Ti Ti O Ti Ti O Ti Ti O Ti Ti O Ti Ti O Ti Ti O Ti Ti O Ti Ti O Ti Ti O Ti Ti O Ti Ti O Ti Ti O Ti Ti O Ti Ti O Ti Ti O Ti Ti O Ti Ti O Ti Ti O Ti Ti O Ti Ti O Ti Ti O Ti Ti O Ti Ti O Ti Ti O Ti Ti O Ti Ti", "substrate_atoms": 54, "positions_from_the_learned_potential_A": [[-1.72, 5.84, 6.79], [-3.4, 7.85, 7.71], [-1.65, 9.83, 8.82], [-3.89, 5.94, 10.72], [-1.18, 7.93, 11.73], [-3.87, 9.92, 12.75], [-1.64, 5.95, 14.57], [-3.42, 7.93, 15.6], [-1.64, 9.92, 16.62], [-3.87, 5.95, 18.44], [-1.18, 7.93, 19.46], [-3.87, 9.92, 20.49], [-1.64, 5.95, 22.31], [-3.42, 7.93, 23.33], [-5.67, 4.55, 24.63], [-4.34, 6.86, 25.68], [-2.18, 5.64, 28.52], [-4.43, 9.73, 28.47], [-6.18, 5.84, 6.79], [1.07, 1.9, 7.71], [2.82, 3.88, 8.82], [-8.36, 5.94, 10.72], [-5.65, 7.93, 11.73], [0.59, 3.97, 12.75], [-6.11, 5.95, 14.57], [1.05, 1.98, 15.6], [2.83, 3.97, 16.62], [-8.34, 5.95, 18.44], [-5.65, 7.93, 19.46], [0.59, 3.97, 20.49], [-6.11, 5.95, 22.31], [1.05, 1.98, 23.33], [3.29, 4.58, 24.65], [0.19, 0.91, 25.69], [-6.03, 6.13, 28.5], [1.0, 3.6, 28.45], [2.75, 5.84, 6.79], [1.07, 7.85, 7.71], [-1.65, 3.88, 8.82], [0.57, 5.94, 10.72], [-1.18, 1.98, 11.73], [-3.87, 3.97, 12.75], [2.83, 5.95, 14.57], [1.05, 7.93, 15.6], [-1.64, 3.97, 16.62], [0.59, 5.95, 18.44], [-1.18, 1.98, 19.46], [-3.87, 3.97, 20.49], [2.83, 5.95, 22.31], [1.05, 7.93, 23.33], [-1.2, 4.49, 24.6], [0.16, 6.76, 25.66], [2.94, 6.91, 28.5], [-0.08, 8.67, 28.6], [-3.91, 10.84, 43.61], [-2.33, 10.28, 42.7], [-7.27, 5.94, 40.34], [-4.03, 10.8, 39.05], [-2.39, 10.26, 37.72], [-7.37, 5.91, 35.48], [-4.15, 10.8, 34.17], [-2.53, 10.24, 32.93], [-7.78, 5.79, 30.49], [-1.88, 8.67, 43.61], [-0.3, 8.12, 42.7], [-5.24, 3.77, 40.34], [-2.0, 8.64, 39.05], [-0.36, 8.1, 37.72], [-5.33, 3.75, 35.49], [-2.07, 8.62, 34.19], [-0.45, 8.12, 32.86], [-5.59, 4.03, 30.64], [0.15, 6.51, 43.61], [1.73, 5.95, 42.7], [1.26, 7.56, 40.34], [0.03, 6.47, 39.05], [1.67, 5.93, 37.72], [1.17, 7.52, 35.48], [-0.08, 6.46, 34.15], [1.53, 5.89, 32.87], [1.14, 7.41, 30.65], [-7.56, 7.59, 43.61], [-5.98, 7.04, 42.7], [-6.46, 8.64, 40.34], [-7.68, 7.55, 39.05], [-6.04, 7.02, 37.72], [-6.57, 8.6, 35.47], [1.16, 1.57, 34.1], [-6.14, 6.94, 32.77], [-6.55, 8.31, 30.42], [-5.53, 5.43, 43.61], [-3.95, 4.87, 42.7], [-4.43, 6.48, 40.34], [-5.65, 5.39, 39.05], [-4.01, 4.85, 37.72], [-4.52, 6.45, 35.49], [-5.76, 5.39, 34.18], [-4.13, 4.83, 32.93], [-4.31, 6.39, 30.57], [-3.5, 3.26, 43.61], [-1.92, 2.71, 42.7], [-2.4, 4.31, 40.34], [-3.62, 3.23, 39.05], [-1.98, 2.69, 37.72], [-2.48, 4.28, 35.49], [-3.7, 3.19, 34.19], [-2.07, 2.67, 32.88], [-2.76, 4.11, 30.62], [-1.47, 1.1, 43.61], [0.11, 0.54, 42.7], [-0.37, 2.15, 40.34], [-1.59, 1.06, 39.05], [0.05, 0.53, 37.72], [-0.46, 2.12, 35.46], [2.78, 6.98, 34.15], [-0.12, 0.48, 32.81], [-0.46, 2.16, 30.6], [2.18, 4.34, 43.61], [-5.17, 9.74, 42.7], [3.29, 5.39, 40.34], [2.06, 4.31, 39.05], [-5.23, 9.72, 37.72], [3.18, 5.36, 35.48], [1.95, 4.28, 34.16], [-5.37, 9.67, 32.88], [2.85, 5.09, 30.52], [-4.72, 8.13, 43.61], [-3.14, 7.58, 42.7], [-3.62, 9.18, 40.34], [-4.84, 8.09, 39.05], [-3.2, 7.56, 37.72], [-3.72, 9.15, 35.48], [-4.97, 8.05, 34.17], [-3.31, 7.52, 32.95], [-3.8, 9.04, 30.85], [-2.69, 5.97, 43.61], [-1.11, 5.41, 42.7], [-1.59, 7.02, 40.34], [-2.81, 5.93, 39.05], [-1.17, 5.39, 37.72], [-1.67, 6.99, 35.49], [-2.88, 5.9, 34.19], [-1.32, 5.4, 32.83], [-1.63, 7.21, 30.59], [-0.66, 3.8, 43.61], [0.92, 3.25, 42.7], [0.44, 4.85, 40.34], [-0.78, 3.77, 39.05], [0.86, 3.23, 37.72], [0.35, 4.82, 35.48], [-0.85, 3.76, 34.14], [0.79, 3.2, 32.79], [-0.01, 4.88, 30.54]], "relaxed_positions_A": [[-1.72, 5.84, 6.79], [-3.4, 7.85, 7.71], [-1.65, 9.83, 8.82], [-3.89, 5.94, 10.72], [-1.18, 7.93, 11.73], [-3.87, 9.92, 12.75], [-1.64, 5.95, 14.57], [-3.42, 7.93, 15.6], [-1.64, 9.92, 16.62], [-3.87, 5.95, 18.44], [-1.18, 7.93, 19.46], [-3.87, 9.92, 20.49], [-1.64, 5.95, 22.31], [-3.42, 7.93, 23.33], [-5.79, 4.4, 24.5], [-4.22, 6.76, 25.62], [-2.17, 5.63, 28.47], [-4.41, 9.85, 28.49], [-6.18, 5.84, 6.79], [1.07, 1.9, 7.71], [2.82, 3.88, 8.82], [-8.36, 5.94, 10.72], [-5.65, 7.93, 11.73], [0.59, 3.97, 12.75], [-6.11, 5.95, 14.57], [1.05, 1.98, 15.6], [2.83, 3.97, 16.62], [-8.34, 5.95, 18.44], [-5.65, 7.93, 19.46], [0.59, 3.97, 20.49], [-6.11, 5.95, 22.31], [1.05, 1.98, 23.33], [3.19, 4.4, 24.5], [0.33, 0.75, 25.6], [-5.99, 6.15, 28.51], [0.95, 3.49, 28.43], [2.75, 5.84, 6.79], [1.07, 7.85, 7.71], [-1.65, 3.88, 8.82], [0.57, 5.94, 10.72], [-1.18, 1.98, 11.73], [-3.87, 3.97, 12.75], [2.83, 5.95, 14.57], [1.05, 7.93, 15.6], [-1.64, 3.97, 16.62], [0.59, 5.95, 18.44], [-1.18, 1.98, 19.46], [-3.87, 3.97, 20.49], [2.83, 5.95, 22.31], [1.05, 7.93, 23.33], [-1.31, 4.37, 24.49], [0.3, 6.63, 25.57], [2.78, 6.98, 28.51], [-0.15, 8.7, 28.57], [-3.91, 10.85, 43.62], [-2.33, 10.3, 42.71], [-7.28, 5.95, 40.36], [-4.04, 10.81, 39.06], [-2.4, 10.28, 37.73], [-7.37, 5.93, 35.51], [-4.14, 10.8, 34.2], [-2.51, 10.26, 32.94], [-7.63, 5.87, 30.59], [-1.88, 8.69, 43.62], [-0.3, 8.13, 42.71], [-5.25, 3.79, 40.36], [-2.01, 8.65, 39.06], [-0.37, 8.11, 37.73], [-5.33, 3.76, 35.53], [-2.07, 8.63, 34.23], [-0.44, 8.13, 32.86], [-5.58, 3.93, 30.71], [0.15, 6.52, 43.62], [1.73, 5.97, 42.71], [1.25, 7.57, 40.36], [0.02, 6.49, 39.06], [1.66, 5.95, 37.73], [1.17, 7.54, 35.51], [-0.06, 6.46, 34.18], [1.55, 5.91, 32.85], [1.08, 7.49, 30.67], [-7.57, 7.6, 43.62], [-5.99, 7.05, 42.71], [-6.46, 8.65, 40.36], [-7.69, 7.57, 39.06], [-6.05, 7.03, 37.73], [-6.56, 8.62, 35.5], [1.17, 1.58, 34.14], [-6.08, 6.95, 32.76], [-6.51, 8.4, 30.47], [-5.54, 5.44, 43.62], [-3.96, 4.89, 42.71], [-4.43, 6.49, 40.36], [-5.66, 5.4, 39.06], [-4.02, 4.87, 37.73], [-4.52, 6.47, 35.52], [-5.74, 5.39, 34.2], [-4.11, 4.82, 32.91], [-4.35, 6.38, 30.62], [-3.51, 3.28, 43.62], [-1.93, 2.72, 42.71], [-2.4, 4.33, 40.36], [-3.63, 3.24, 39.06], [-1.99, 2.7, 37.73], [-2.48, 4.29, 35.52], [-3.69, 3.21, 34.21], [-2.05, 2.68, 32.84], [-2.66, 4.18, 30.65], [-1.48, 1.11, 43.62], [0.1, 0.56, 42.71], [-0.37, 2.16, 40.36], [-1.6, 1.08, 39.06], [0.04, 0.54, 37.73], [-0.46, 2.13, 35.5], [2.78, 7.0, 34.18], [-0.09, 0.5, 32.81], [-0.47, 2.14, 30.6], [2.18, 4.36, 43.62], [-5.18, 9.75, 42.71], [3.28, 5.41, 40.36], [2.06, 4.32, 39.06], [-5.24, 9.74, 37.73], [3.19, 5.38, 35.51], [1.96, 4.29, 34.18], [-5.35, 9.69, 32.88], [2.98, 5.2, 30.59], [-4.72, 8.15, 43.62], [-3.15, 7.59, 42.71], [-3.62, 9.2, 40.36], [-4.85, 8.11, 39.06], [-3.21, 7.57, 37.73], [-3.72, 9.17, 35.52], [-4.94, 8.07, 34.19], [-3.27, 7.52, 32.92], [-3.79, 9.04, 30.84], [-2.69, 5.98, 43.62], [-1.12, 5.43, 42.71], [-1.59, 7.03, 40.36], [-2.82, 5.95, 39.06], [-1.18, 5.41, 37.73], [-1.67, 7.0, 35.52], [-2.88, 5.91, 34.21], [-1.3, 5.4, 32.82], [-1.6, 7.13, 30.61], [-0.66, 3.82, 43.62], [0.91, 3.26, 42.71], [0.44, 4.87, 40.36], [-0.79, 3.78, 39.06], [0.85, 3.24, 37.73], [0.35, 4.83, 35.51], [-0.85, 3.76, 34.17], [0.81, 3.21, 32.77], [0.09, 4.85, 30.57]], "largest_force_eV_per_A": 0.077}, "notes_on_the_results": {"warnings": ["The joined cell has rearranged, moving an atom of Te in Te by 2.8 Å, and another search could end elsewhere."]}, "run_times": ["structure search with the learned potential PET-MAD and D3 (153 atoms): 274 s on 16 vCPUs (Intel Xeon).", "r²SCAN+rVV10 potentials and edges of a bulk crystal in our DFT code (3 atoms): 4 s on 16 vCPUs (AMD EPYC).", "HSE06 band edges of a bulk crystal in our DFT code (3 atoms): 7 s on 16 vCPUs (AMD EPYC).", "r²SCAN+rVV10 relaxation of a slab in our DFT code, 3 runs (54 to 153 atoms): 59 to 577 s each on 16 vCPUs (AMD EPYC, Intel Xeon).", "r²SCAN+rVV10 single point of a slab in our DFT code, 3 runs (54 to 153 atoms): 74 to 678 s each on 16 vCPUs (Intel Xeon)."]}